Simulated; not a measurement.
{"formula": "Ta3Te4", "space_group": "C2/m", "property": "surface energy and work function", "of": {"face": "(1 0 0)", "terminations": ["Ta, with Te at 1.35 Å beneath it as cut", "Te, with Te at 0.57 Å and Ta at 2.00 Å beneath it as cut"]}, "method": {"name": "r²SCAN on a slab", "program": "dft"}, "notes": ["The cut breaks 12.2 Ta–Te (2.77 to 2.84 Å) and 4.1 Ta–Ta (3.57 Å) bonds per nm², for the two new faces together.", "The slab's two sides differ, so its energy and stress are their means, and any pair of numbers is in the order of the terminations.", "The slab is bare and stoichiometric. A learned potential (PET-OMat) chose its cut and starting positions, from which r²SCAN relaxed it, with its middle held.", "The values leave out spin–orbit coupling.", "The remaining notes are on the crystal's structure and ground state.", "The magnetic orders were compared without spin–orbit coupling, which is strong on Ta, and can change which is lowest."], "caution": "Some of these results are doubtful; see the notes after them.", "structure": {"cell": {"a": 15.066, "b": 3.621, "c": 6.814, "beta": 114.56}, "sites": [["Ta", "2a", 0, 0, 0], ["Ta", "4i", 0.2551, 0, 0.3374], ["Te", "4i", 0.0987, 0, 0.4463], ["Te", "4i", 0.3598, 0, 0.026]], "relaxed_in": "r²SCAN", "starting_structure": "a guess, made by putting other elements into a known structure and scaling its cell", "slab": {"atoms": 28, "thickness_A": 13.7, "surface_cell": {"a": 6.81, "b": 7.24, "gamma": 90.0}}}, "values": {"mean_surface_energy_J_per_m2": null, "work_function_eV": null}, "ground_state": {"method": "r²SCAN", "program": "dft", "energy_above_hull_meV_per_atom": 140, "magnetic_order": "antiferromagnetic"}, "notes_on_the_results": {"notes": ["The slab, or the cell that it's set against, may not have kept the crystal's state of spins and orbitals. So its figures are unreliable, and none is given as a value.", "The remaining notes are on the crystal's structure and ground state.", "Another structure of this formula, one built by analogy with a form of Nb₃Te₄, in space group P6_3/m, lies 78 meV per atom below the crystal.", "Only some starts reach its moments, and DFT often gives such a metal moments that the real one lacks, so this one's may not be real."], "on_the_method": {"known_error": "None applies, since it gives no value."}}, "run_times": {"this_property": ["The learned potential PET-OMat, first guess at the structure, which DFT may not use (14 atoms): 11 s on 4 vCPUs (AMD EPYC).", "The learned potential PET-OMat, screening and relaxations of candidate slabs, 4 runs (at most 96 atoms): from 82 s (1 face) to 6.8 min (15 faces) on 16 vCPUs, summing to 13 min.", "r²SCAN relaxation in a fixed cell, 6 runs (spin-polarised, cell with vacuum): from 2.4 min (28 atoms, 30 k-points, 6 steps) to 55 min (56 atoms, 16 k-points, 42 steps) on 16 vCPUs (AMD EPYC), summing to 93 min.", "r²SCAN single point, 9 runs: from 68 s (14 atoms, 616 k-points, spin-polarised) to 11 min (70 atoms, 24 k-points, spin-polarised, cell with vacuum) on 16 vCPUs (AMD EPYC), summing to 37 min.", "Together these used 38 vCPU-hours.", "These runs were for 5 cuts of its faces together."]}}